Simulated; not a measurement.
{"property": "segregation of a dopant, solute or vacancy to a planar fault", "host": "InAs", "host_structure": "zinc-blende", "fault": "coherent twin boundary on (1 1 1)", "guest": "P on a site of As, neutral", "series": ["Guests on sites of As at the coherent twin boundary on (1 1 1) in zinc-blende InAs"], "definition": "A segregation energy is that of the cell with the guest at a site, less that with it at the reference, 8.4 Å from the fault's middle. A negative one means that the fault binds the guest. The twin is a rotated one, which keeps the crystal's polarity. The record is for this charge alone, which needn't be the stable one.", "method": "r²SCAN, with plane waves and PAW, in a fixed periodic cell of 240 sites, in which the faults lie 18 Å apart and the guest 15.0 Å from its images. The learned potential PET-MAD, which knows no charge, relaxed 20 starts, with the guest or its neighbours pushed off each site. r²SCAN relaxed every atom, from each ideal site, shaken and without symmetry. The plane waves faded out smoothly about a cutoff of 390 eV, with Gaussian smearing of 0.01 eV, and energies are taken to zero width. The k-mesh was 2×2×1, shifted off Γ. The DFT code's search for lower electronic states ran on each final structure, and included magnetic ones. HSE06 and PBEsol repeated the main sites as single points on r²SCAN's structures, at 300 and 300 eV. The structures were scaled by 0.996 for PBEsol, which brings the pure host to that functional's own volume. There is no spin–orbit coupling, and no vibration or temperature. Neighbours are listed out to 3.23 Å, or to 1.22 times the nearest one's distance if that is more.", "known_errors": "No segregation energy has been checked against a measurement. Wider or longer cells moved ten guests' energies by 0.003 eV (3%) on average, and at most by 0.019. A search with about three times the starts, and harder shakes, changed one of 32 cases drawn at random by over 0.01 eV: an interstitial H, by 0.08. None of those guests had a lone pair.", "segregation_energy_on_the_site_nearest_the_fault's_middle_eV": {"r2SCAN": 0.002, "HSE06": 0.001, "PBEsol": 0.001}, "agreement": "Every method is within 0.01 of zero.", "lowest_site_near_the_fault": {"height_ang": -2.21, "segregation_energy_eV": {"r2SCAN": -0.001, "HSE06": -0.001, "PBEsol": -0.001}}, "sites": [{"height_ang": 1.33, "segregation_energy_eV": {"r2SCAN": 0.002, "HSE06": 0.001, "PBEsol": 0.001}, "r2SCAN": {"without_the_guest": {"stacking": "hexagonal", "neighbours_ang": "3 In at 2.645, 1 In at 2.654", "bader_charge_e": -0.85}, "neighbours_ang": "3 In at 2.581, 1 In at 2.589", "move_off_the_site_ang": 0.0, "bader_charge_e": -0.96, "gap_on_a_mesh_that_misses_the_band_edges_eV": 1.22}}, {"height_ang": -2.21, "segregation_energy_eV": {"r2SCAN": -0.001, "HSE06": -0.001, "PBEsol": -0.001}, "r2SCAN": {"without_the_guest": {"stacking": "cubic", "neighbours_ang": "4 In at 2.647", "bader_charge_e": -0.85}, "neighbours_ang": "4 In at 2.582", "move_off_the_site_ang": 0.0, "bader_charge_e": -0.96, "gap_on_a_mesh_that_misses_the_band_edges_eV": 1.21}}, {"height_ang": 4.85, "segregation_energy_eV": {"r2SCAN": 0.0}, "r2SCAN": {"without_the_guest": {"stacking": "cubic", "neighbours_ang": "4 In at 2.645", "bader_charge_e": -0.84}, "neighbours_ang": "4 In at 2.580", "move_off_the_site_ang": 0.0, "bader_charge_e": -0.96, "gap_on_a_mesh_that_misses_the_band_edges_eV": 1.21}}, {"height_ang": -5.74, "segregation_energy_eV": {"r2SCAN": 0.0}, "r2SCAN": {"without_the_guest": {"stacking": "cubic", "neighbours_ang": "4 In at 2.645", "bader_charge_e": -0.84}, "neighbours_ang": "4 In at 2.581", "move_off_the_site_ang": 0.0, "bader_charge_e": -0.96, "gap_on_a_mesh_that_misses_the_band_edges_eV": 1.21}}, {"height_ang": 8.38, "role": "the reference", "stands_at_eV": 0.0, "r2SCAN": {"without_the_guest": {"stacking": "cubic", "neighbours_ang": "4 In at 2.645", "bader_charge_e": -0.84}, "neighbours_ang": "4 In at 2.581", "move_off_the_site_ang": 0.0, "bader_charge_e": -0.96, "gap_on_a_mesh_that_misses_the_band_edges_eV": 1.21}}], "change_in_the_fault's_energy_for_each_percent_of_those_sites_mJ_per_m2": {"about": "It's an estimate for dilute guests spread at random, with no segregation. One part sums the energies on the 3 atomic planes of As nearest the fault, and is uncertain by about 0.1, from the reference alone. The other is from the clean fault's energies in the DFT code under biaxial strains of ±2%, as each per cent changes the lattice by −0.034%, taken as alike along all axes.", "r2SCAN": -0.1, "its_parts": {"from_the_sites": 0.0, "from_the_lattice": -0.1}}, "relaxation_volume_at_the_reference_from_the_cell's_pressure_r2SCAN_ang3": -5.9, "clean_fault_r2SCAN": {"energy_mJ_per_m2": 13.7, "expansion_along_the_normal_ang": 0.008, "volume_for_each_site_ang3": 28.51}, "perfect_crystal_r2SCAN": {"space_group": "F-43m (216)", "unstrained_cell_to_which_the_indices_refer": {"a_ang": 6.109, "b_ang": 6.109, "c_ang": 6.109, "alpha": 90.0, "beta": 90.0, "gamma": 90.0}, "bulk_modulus_at_fixed_shape_and_sites_GPa": 57, "unstrained_gap_eV": 0.09}, "structures_r2SCAN": {"about": "The atoms are those nearest the guest, in Å from it, with z along the fault's normal.", "cell_ang": [[12.959, -7.482, 0.0], [0.0, 14.964, 0.0], [0.0, 0.0, 35.287]], "at_a_height_of_1.33_ang": ["P 0.000 0.000 0.000", "In 2.108 1.217 0.857", "In 0.000 -2.434 0.858", "In -2.108 1.217 0.857", "In 0.001 0.001 -2.589", "As -2.151 1.241 3.506", "As 2.151 1.241 3.506", "As 0.001 -2.484 3.506", "As 2.150 3.725 0.001", "As -2.151 -3.724 0.001", "As 2.151 -3.725 0.001", "As -4.301 -0.001 0.001", "As 4.302 -0.001 0.001", "As -2.150 3.726 0.001", "As 0.000 -2.482 -3.522", "As -2.149 1.242 -3.522", "As 2.151 1.242 -3.522"], "at_the_reference": ["P 0.000 0.000 0.000", "In 0.000 0.000 -2.580", "In 2.108 1.217 0.859", "In 0.000 -2.434 0.859", "In -2.108 1.217 0.859", "As 2.150 1.242 3.508", "As -2.149 -1.240 -3.509", "As 2.150 -1.240 -3.509", "As 0.000 -2.484 3.508", "As 0.001 2.482 -3.509", "As -2.151 1.241 3.508", "As 2.150 -3.725 0.001", "As -4.301 0.001 0.001", "As 2.151 3.725 0.001", "As 4.302 0.001 0.001", "As -2.150 -3.725 0.001", "As -2.152 3.725 0.001"]}, "run_times": ["r²SCAN relaxation of the perfect crystal, in the DFT code (2 atoms): 10 s on 8 vCPUs (AMD EPYC).", "r²SCAN relaxation of a fault, with single points of it and of the perfect crystal, in the DFT code (20 atoms): 141 s on 16 vCPUs (AMD EPYC).", "a search of a guest's sites and forms on the learned potential PET-MAD (240 atoms): 112 s on 16 vCPUs (AMD EPYC).", "r²SCAN runs of the wide cell without a guest, in the DFT code, 2 runs (240 atoms): 116 to 528 s each on 16 vCPUs (AMD EPYC, AMD EPYC 9755).", "r²SCAN relaxation and single point of a guest at one site, in the DFT code, 5 runs (240 atoms): 748 to 1,555 s each on 16 vCPUs (AMD EPYC, Intel Xeon).", "HSE06 single points on r²SCAN's structures, in the DFT code (240 atoms): 121 s on one H100.", "PBEsol search for the perfect crystal's volume, in the DFT code (2 atoms): 4 s on 8 vCPUs (AMD EPYC).", "PBEsol single points on r²SCAN's structures, in the DFT code, 3 runs (240 atoms): 382 to 1,210 s each on 16 vCPUs (AMD EPYC, AMD EPYC 9755, Intel Xeon)."]}